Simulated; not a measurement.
{"subject": "Diffusion of P in place of Al, with one Al vacancy, along the Σ5 (210)[001] symmetric tilt boundary of Al3Sc (L12)", "series": ["Vacancies, alone or with a guest, diffusing along the Σ5 (210)[001] symmetric tilt boundary of Al3Sc (L12), in which the moving element changes", "Diffusion of P in place of Al, with one Al vacancy, along grain boundaries of Al3Sc (L12), in which the boundary changes"], "method": "Plane-wave PAW r²SCAN, at a cutoff of 330 eV, with no spin–orbit coupling, zero-point energy, tunnelling or entropy. The periodic cell has 168 sites and one defect, 9.1 Å from its images. Its size is fixed, as are the atoms at its second boundary, 13.2 Å away. The perfect crystal's cell has 108 sites, and meshes that are about as dense. A learned potential proposed the defect's forms and the hops between them, some of several atoms at once, within about 4.5 Å of the boundary. An optimiser of ours then relaxed on r²SCAN's forces the forms that might be lowest, and the forms and saddles of the lowest routes, aiming at 0.03 eV/Å, on 3 k-points and with a Gaussian smearing of 0.25 eV. Those runs had no spin. It passed by those of the host's hops that the potential, corrected by the case's DFT results, put about 0.3 eV or more under their route's top. Hops in which atoms pass from site to site in a ring round the cell, or that take an antisite about half its width from the rest of the defect, were left out. Each relaxed hop was traced from end to end, in steps that move no atom by more than about 1 Å, so a short one may have no points but its ends and its top. No frequencies were calculated. Each energy is a single point on 18 k-points, with a search for lower electronic states, extrapolated from a smearing of 0.15 eV. There the program solves a few k-points and interpolates to the rest, and the search's trials take a coarser mesh. The other methods are such single points on r²SCAN's deciding structures, on 18 k-points, scaled to their own volume of Al3Sc: PBEsol (300 eV, lengths × 0.9961) and RPBE (300 eV, lengths × 1.0128). Lengths, charges and moments are r²SCAN's. A route is a chain of hops that carries P on without end, at least partly along the named direction, and its migration barrier is its highest point over that defect's lowest form. A guest and its vacancy or extra atom travel together, within about half the cell's width, so routes on which they part are left out. Of the host's atoms only Al was sent from site to site, so forms and routes with antisites weren't sought, though any that turned up count. They could raise or lower the barrier. Each migration barrier counts from the lowest state in its own cell, so where the boundary binds the mover it can have a higher one than the crystal and still carry more.", "known_errors": "In random cases without a gap, a second search, twice as hard and on another potential, changed the easiest direction's value by 0.03 eV on average (2% of the mean value), and by over 0.1 eV in 4 of 32, and the other direction's by 0.02 eV on average (1% of the mean value), and by over 0.1 eV in 3 of 32. In tests, mostly of metals' grain boundaries, a new search in a cell of about twice the area changed the easiest direction's value by 0.15 eV on average (8% of the mean value), and by over 0.1 eV in 7 of 12, and the other direction's by 0.13 eV on average (6% of the mean value), and by over 0.1 eV in 3 of 11. One ordered boundary or interface at 0 K isn't a real one, which is more disordered and has many routes. ", "lab_check": "Too few measurements could be compared to pass or fail our migration barriers in conducting compounds. The mean error of r²SCAN was 1.56 eV for 3 loosely measured activation energies of guests in films of TiN (205% of their size, with all of ours too high). Such measurements disagree widely, and a film may have open gaps between its grains.", "clean_boundary": {"method": "r²SCAN", "crystal": "L12", "sigma": 5, "disorientation_deg": 36.87, "energy_J_m2": 0.9, "excess_volume_A": 0.41, "work_of_separation_J_m2": 2.28, "roomiest_hole_radius_A": 2.34, "roomiest_hole_radius_in_the_bulk_A": 2.04, "repeat_in_coincidence_cells": 1, "found_by": "A search of 1,721 trials on interatomic potentials, ranked by the learned PET-MAD, varied the grains' slide, the boundary's number of atoms and its repeat, at the crystal's composition. r²SCAN relaxed the lowest candidates, and this is the lowest of those that ended soundly, or the simplest that ties with it. Another form lies within 3% of its energy."}, "in_the_perfect_crystal": [{"defect": "P in place of Al, with one Al vacancy", "searched": {"PET-MAD": {"starts": 30, "forms": 9, "paths": 18}, "r²SCAN": {"forms": 3, "paths": 3, "further_tops_looked_at": 2}}, "forms": [{"form": "A", "P": {"neighbours_A": {"Sc": [2.74, 2.74, 2.78, 2.78], "Al": [2.89, 2.89, 2.93, 2.97, 2.97, 2.99, 2.99]}, "next_atom_beyond_those_A": 4.01, "Voronoi_volume_A3": 18.0, "from_the_nearest_Al_site_A": 0.05, "Bader_charge_e": -1.65}, "emptiest_Al_site_before_it_was_emptied": {"neighbours_A": {"Sc": [2.89, 2.89, 2.89, 2.89], "Al": [2.89, 2.89, 2.89, 2.89, 2.89, 2.89, 2.89, 2.89]}, "next_atom_beyond_those_A": 4.09, "Voronoi_volume_A3": 17.1}, "nearest_atom_to_that_site_now_A": 2.81, "P_to_that_A": 2.85, "over_the_lowest_form_eV": {"r²SCAN": 0.0}}, {"form": "B", "P": {"neighbours_A": {"Sc": [2.73, 2.75, 2.78, 2.78], "Al": [2.93, 2.93, 2.94, 2.94, 2.96, 2.96, 2.96, 2.96]}, "next_atom_beyond_those_A": 4.06, "Voronoi_volume_A3": 16.9, "from_the_nearest_Al_site_A": 0.02, "Bader_charge_e": -1.65}, "emptiest_Al_site_before_it_was_emptied": {"neighbours_A": {"Sc": [2.89, 2.89, 2.89, 2.89], "Al": [2.89, 2.89, 2.89, 2.89, 2.89, 2.89, 2.89, 2.89]}, "next_atom_beyond_those_A": 4.09, "Voronoi_volume_A3": 17.1}, "nearest_atom_to_that_site_now_A": 2.84, "P_to_that_A": 5.8, "over_the_lowest_form_eV": {"r²SCAN": 0.3}}, {"form": "C", "P": {"neighbours_A": {"Sc": [2.75, 2.77, 2.77, 2.77], "Al": [2.91, 2.92, 2.92, 2.94, 2.97, 2.97, 2.98, 2.98]}, "next_atom_beyond_those_A": 4.06, "Voronoi_volume_A3": 16.9, "from_the_nearest_Al_site_A": 0.03, "Bader_charge_e": -1.66}, "emptiest_Al_site_before_it_was_emptied": {"neighbours_A": {"Sc": [2.89, 2.89, 2.89, 2.89], "Al": [2.89, 2.89, 2.89, 2.89, 2.89, 2.89, 2.89, 2.89]}, "next_atom_beyond_those_A": 4.09, "Voronoi_volume_A3": 17.1}, "nearest_atom_to_that_site_now_A": 2.84, "P_to_that_A": 4.99, "over_the_lowest_form_eV": {"r²SCAN": 0.33}}], "main_hops": [{"hop": 1, "between_forms": ["A", "A"], "atoms_that_move_A": [["P", 2.81]], "P_at_the_top": {"neighbours_A": {"Al": [2.41, 2.42, 2.82, 2.82], "Sc": [2.67, 2.67]}, "next_atom_beyond_those_A": 3.65, "Voronoi_volume_A3": 20.4, "Bader_charge_e": -1.9}, "top_over_its_two_ends_eV": {"r²SCAN": [0.77, 0.77]}, "top_over_the_lowest_form_eV": {"r²SCAN": 0.77}}, {"hop": 2, "between_forms": ["C", "B"], "atoms_that_move_A": [["Al", 2.8]], "Al_at_the_top": {"neighbours_A": {"Al": [2.54, 2.56, 3.0, 3.0], "Sc": [2.76, 2.84]}, "next_atom_beyond_those_A": 3.35, "Voronoi_volume_A3": 21.9, "Bader_charge_e": -0.68}, "top_over_its_two_ends_eV": {"r²SCAN": [0.96, 0.99]}, "top_over_the_lowest_form_eV": {"r²SCAN": 1.29}}], "lowest_route_in_any_direction": {"hops_in_a_repeat": 8, "repeat_A": 4.09, "highest_hop": 2, "migration_barrier_eV": {"r²SCAN": 1.29, "PBEsol": 1.14, "RPBE": 1.08}}}], "at_the_boundary": [{"defect": "P in place of Al, with one Al vacancy", "searched": {"PET-MAD": {"starts": 131, "forms": 137, "paths": 619}, "r²SCAN": {"forms": 19, "paths": 15, "further_tops_looked_at": 14}}, "forms": [{"form": "A", "P": {"height_A": 1.16, "neighbours_A": {"Al": [2.54, 2.93, 3.09, 3.1, 3.15], "Sc": [2.67, 2.67, 2.75, 2.75]}, "next_atom_beyond_those_A": 3.87, "Voronoi_volume_A3": 19.2, "from_the_nearest_Al_site_A": 0.41}, "emptiest_Al_site_before_it_was_emptied": {"height_A": 0.22, "neighbours_A": {"Al": [2.56, 2.6, 2.69, 2.76, 2.76, 2.86], "Sc": [3.07, 3.07, 3.31, 3.31]}, "next_atom_beyond_those_A": 3.94, "Voronoi_volume_A3": 18.8}, "nearest_atom_to_that_site_now_A": 2.17, "P_to_that_A": 2.18, "over_the_lowest_form_eV": {"r²SCAN": 0.0}}, {"form": "B", "P": {"height_A": 0.44, "neighbours_A": {"Al": [2.43, 2.53, 2.64, 2.69], "Sc": [2.58, 2.63, 2.66]}, "next_atom_beyond_those_A": 3.07, "Voronoi_volume_A3": 16.1, "from_the_nearest_Al_site_A": 2.01}, "emptiest_Al_site_before_it_was_emptied": {"height_A": 1.26, "neighbours_A": {"Al": [2.56, 2.69, 2.75, 2.77, 2.77, 3.07], "Sc": [2.85, 2.85, 2.96, 2.96]}, "next_atom_beyond_those_A": 3.89, "Voronoi_volume_A3": 17.1}, "nearest_atom_to_that_site_now_A": 2.24, "P_to_that_A": 3.05, "over_the_lowest_form_eV": {"r²SCAN": 0.37}}, {"form": "C", "P": {"height_A": 0.74, "neighbours_A": {"Al": [2.41, 2.42, 2.57, 2.59, 2.59, 2.97], "Sc": [2.76, 2.76]}, "next_atom_beyond_those_A": 3.64, "Voronoi_volume_A3": 16.4, "from_the_nearest_Al_site_A": 0.7}, "emptiest_Al_site_before_it_was_emptied": {"height_A": 1.26, "neighbours_A": {"Al": [2.56, 2.69, 2.75, 2.77, 2.77, 3.07], "Sc": [2.85, 2.85, 2.96, 2.96]}, "next_atom_beyond_those_A": 3.89, "Voronoi_volume_A3": 17.1}, "nearest_atom_to_that_site_now_A": 2.25, "P_to_that_A": 4.85, "over_the_lowest_form_eV": {"r²SCAN": 0.73}}, {"form": "D", "P": {"height_A": 0.49, "neighbours_A": {"Al": [2.48, 2.57, 2.62, 2.68], "Sc": [2.6, 2.63, 2.66]}, "next_atom_beyond_those_A": 2.98, "Voronoi_volume_A3": 15.9, "from_the_nearest_Al_site_A": 2.03}, "emptiest_Al_site_before_it_was_emptied": {"height_A": 0.22, "neighbours_A": {"Al": [2.56, 2.6, 2.69, 2.76, 2.76, 2.86], "Sc": [3.07, 3.07, 3.31, 3.31]}, "next_atom_beyond_those_A": 3.94, "Voronoi_volume_A3": 18.8}, "nearest_atom_to_that_site_now_A": 2.2, "P_to_that_A": 6.03, "over_the_lowest_form_eV": {"r²SCAN": 0.8}}, {"form": "E", "P": {"height_A": 0.12, "neighbours_A": {"Al": [2.46, 2.58, 2.59, 2.69], "Sc": [2.6, 2.66, 2.96]}, "next_atom_beyond_those_A": 3.41, "Voronoi_volume_A3": 17.8, "from_the_nearest_Al_site_A": 1.61}, "emptiest_Al_site_before_it_was_emptied": {"height_A": 1.93, "neighbours_A": {"Al": [2.76, 2.76, 2.77, 2.77, 2.89, 2.89, 2.98, 2.98], "Sc": [2.94, 2.95, 3.11, 3.24]}, "next_atom_beyond_those_A": 4.09, "Voronoi_volume_A3": 17.5}, "nearest_atom_to_that_site_now_A": 2.23, "P_to_that_A": 2.23, "over_the_lowest_form_eV": {"r²SCAN": 0.83}}, {"form": "F", "P": {"height_A": 0.84, "neighbours_A": {"Al": [2.33, 2.43, 2.48, 2.53, 2.59, 3.09], "Sc": [2.7, 2.77]}, "next_atom_beyond_those_A": 3.6, "Voronoi_volume_A3": 15.6, "from_the_nearest_Al_site_A": 0.86}, "emptiest_Al_site_before_it_was_emptied": {"height_A": 1.93, "neighbours_A": {"Al": [2.76, 2.76, 2.77, 2.77, 2.89, 2.89, 2.98, 2.98], "Sc": [2.94, 2.95, 3.11, 3.24]}, "next_atom_beyond_those_A": 4.09, "Voronoi_volume_A3": 17.5}, "nearest_atom_to_that_site_now_A": 2.08, "P_to_that_A": 2.67, "host_atoms_well_off_their_sites": 1, "over_the_lowest_form_eV": {"r²SCAN": 0.84}}, {"form": "G", "P": {"height_A": 0.57, "neighbours_A": {"Al": [2.5, 2.53, 2.54, 2.79, 2.84, 3.01], "Sc": [2.61, 2.62, 2.62]}, "next_atom_beyond_those_A": 3.59, "Voronoi_volume_A3": 15.2, "from_the_nearest_Al_site_A": 2.14}, "emptiest_Al_site_before_it_was_emptied": {"height_A": 1.26, "neighbours_A": {"Al": [2.56, 2.69, 2.75, 2.77, 2.77, 3.07], "Sc": [2.85, 2.85, 2.96, 2.96]}, "next_atom_beyond_those_A": 3.89, "Voronoi_volume_A3": 17.1}, "nearest_atom_to_that_site_now_A": 2.23, "P_to_that_A": 2.93, "over_the_lowest_form_eV": {"r²SCAN": 0.91}}], "main_hops": [{"hop": 1, "between_forms": ["D", "one that isn't listed"], "atoms_that_move_A": [["Al", 2.07]], "Al_at_the_top": {"height_A": 0.52, "neighbours_A": {"Al": [2.61, 3.23, 3.37], "Sc": [2.84, 2.86, 3.07, 3.09]}, "next_atom_beyond_those_A": 3.45, "Voronoi_volume_A3": 23.0}, "top_over_the_lowest_form_eV": {"r²SCAN": 1.1}}, {"hop": 2, "between_forms": ["G", "D"], "atoms_that_move_A": [["Al", 1.97]], "Al_at_the_top": {"height_A": 0.52, "neighbours_A": {"P": [2.47], "Al": [2.62, 3.18], "Sc": [2.7, 2.9, 3.05]}, "next_atom_beyond_those_A": 3.31, "Voronoi_volume_A3": 21.1}, "top_over_its_two_ends_eV": {"r²SCAN": [0.23, 0.33]}, "top_over_the_lowest_form_eV": {"r²SCAN": 1.14}}, {"hop": 3, "between_forms": ["one that isn't listed", "one that isn't listed"], "atoms_that_move_A": [["Al", 2.11]], "Al_at_the_top": {"height_A": 0.21, "neighbours_A": {"Al": [2.52, 2.56, 2.58, 2.81], "Sc": [2.79, 2.88, 3.0]}, "next_atom_beyond_those_A": 3.38, "Voronoi_volume_A3": 19.3}, "top_over_the_lowest_form_eV": {"r²SCAN": 1.14}}, {"hop": 4, "between_forms": ["B", "C"], "atoms_that_move_A": [["P", 2.27]], "P_at_the_top": {"height_A": 0.13, "neighbours_A": {"Al": [2.46, 2.46, 2.49, 2.6, 2.98], "Sc": [2.72, 3.07]}, "next_atom_beyond_those_A": 3.31, "Voronoi_volume_A3": 17.8}, "top_over_its_two_ends_eV": {"r²SCAN": [0.78, 0.42]}, "top_over_the_lowest_form_eV": {"r²SCAN": 1.15}}, {"hop": 5, "between_forms": ["one that isn't listed", "one that isn't listed"], "atoms_that_move_A": [["Al", 2.68], ["Al", 0.97]], "Al_at_the_top": {"height_A": 1.49, "neighbours_A": {"Al": [2.55, 2.6, 2.87, 2.92], "Sc": [2.82, 2.91]}, "next_atom_beyond_those_A": 3.26, "Voronoi_volume_A3": 21.3}, "top_over_the_lowest_form_eV": {"r²SCAN": 1.19}}, {"hop": 6, "between_forms": ["E", "one that isn't listed"], "atoms_that_move_A": [["Al", 2.28]], "Al_at_the_top": {"height_A": 1.54, "neighbours_A": {"P": [2.42], "Al": [2.69, 2.75, 3.04, 3.17], "Sc": [2.9, 3.03]}, "next_atom_beyond_those_A": 3.48, "Voronoi_volume_A3": 22.0}, "top_over_the_lowest_form_eV": {"r²SCAN": 1.2}}, {"hop": 7, "between_forms": ["E", "F"], "atoms_that_move_A": [["P", 1.93], ["Al", 1.81]], "P_at_the_top": {"height_A": 0.62, "neighbours_A": {"Al": [2.46, 2.46, 2.47, 2.59, 2.88], "Sc": [2.58]}, "next_atom_beyond_those_A": 3.23, "Voronoi_volume_A3": 17.6}, "top_over_its_two_ends_eV": {"r²SCAN": [0.44, 0.43]}, "top_over_the_lowest_form_eV": {"r²SCAN": 1.27}}], "lowest_route_along_[001]": {"hops_in_a_repeat": 16, "repeat_A": {"[001]": 4.09, "[1-20]": 0.0}, "highest_hop": 4, "migration_barrier_eV": {"r²SCAN": 1.15, "PBEsol": 1.04, "RPBE": 0.97}}, "lowest_route_along_[1-20]": {"hops_in_a_repeat": 36, "repeat_A": {"[001]": 0.0, "[1-20]": 9.14}, "highest_hop": 7, "migration_barrier_eV": {"r²SCAN": 1.27, "PBEsol": 1.07, "RPBE": 1.02}}}], "result": {"in the perfect crystal": {"migration_barrier_eV": {"r²SCAN": 1.29, "PBEsol": 1.14, "RPBE": 1.08}}, "along [001]": {"migration_barrier_eV": {"r²SCAN": 1.15, "PBEsol": 1.04, "RPBE": 0.97}}, "along [1-20]": {"migration_barrier_eV": {"r²SCAN": 1.27, "PBEsol": 1.07, "RPBE": 1.02}}, "segregation_energy_eV_negative_if_bound": {"r²SCAN": -1.68, "PBEsol": -1.63, "RPBE": -1.5}, "easiest_top_over_the_lowest_state_in_the_perfect_crystal_eV": {"r²SCAN": -0.52, "PBEsol": -0.59, "RPBE": -0.54}, "easiest_direction_less_the_perfect_crystal_eV": {"r²SCAN": -0.14, "PBEsol": -0.1, "RPBE": -0.11}, "agreement": "The methods agree on the sign. In r²SCAN, PBEsol and RPBE the migration barrier is lower along the boundary. They span 0.04 eV, or 29% of the largest.", "with_the_segregation_energy_counted": {"about": "That difference plus the segregation energy is the change in the activation energy of the flux that this defect carries, while it's dilute and in equilibrium with the perfect crystal. A strongly bound one soon fills its sites, and then gains less. Another defect may carry more.", "easiest_direction_less_the_perfect_crystal_eV": {"r²SCAN": -1.81, "PBEsol": -1.73, "RPBE": -1.62}, "agreement": "The methods agree on the sign. In r²SCAN, PBEsol and RPBE that flux has a lower activation energy along the boundary. They span 0.19 eV, or 10% of the largest."}, "log10_rates": {"about": "The common logarithm of (kT/h) exp(−E/kT), per second, with that migration barrier as E. The prefactor is assumed, and entropies and correlation are left out, so it may be off by a few powers of ten. It's for a defect that is already there.", "at_100_C": {"easiest direction": {"r²SCAN": -2.6, "PBEsol": -1.2, "RPBE": -0.2, "spread": 2.4}, "perfect crystal": {"r²SCAN": -4.5, "PBEsol": -2.5, "RPBE": -1.7, "spread": 2.8}}, "at_400_C": {"easiest direction": {"r²SCAN": 4.5, "PBEsol": 5.4, "RPBE": 5.9, "spread": 1.4}, "perfect crystal": {"r²SCAN": 3.5, "PBEsol": 4.6, "RPBE": 5.1, "spread": 1.6}}}}, "structures": {"of": "P in place of Al, with one Al vacancy, at the boundary, relaxed in r²SCAN", "cell_A": [[12.2598, 0.0, 0.0], [0.0, 9.1379, 0.0], [0.0, 0.0, 26.415]], "boundary_at_z_A": 13.21, "symbols": "Sc Sc Sc Sc Sc Sc Al Al Al Al Al Al Al Al Al Al Al Al Al Al Al Al Al Al Sc Sc Sc Sc Sc Sc Sc Sc Sc Sc Sc Sc Sc Sc Sc Sc Sc Sc Sc Sc Sc Sc Sc Sc Sc Sc Sc Sc Sc Sc Sc Sc Sc Sc Sc Sc Al Al Al Al Al Al Al Al Al Al Al Al Al Al Al Al Al Al Al Al Al Al Al Al Al Al Al Al Al Al Al Al Al Al Al Al Al Al Al Al Al Al Al Al Al Al Al Al Al Al Al Al Al Al Al Al Al Al Al Al Al Al Al Al Al Al Al Al Al Al Al Al Al Al Al Al Al Al Al Al Al Al Al Al Al Al Al Al Al Al Al Al Al Al Al Al Al Al Al Al Al Al Al Al Al Al P", "lowest_form_A": [[0.0, 8.48, 0.87], [0.0, 3.91, 25.54], [4.09, 8.48, 0.87], [4.09, 3.91, 25.54], [8.17, 8.48, 0.87], [8.17, 3.91, 25.54], [2.04, 1.54, 0.22], [2.04, 4.02, 1.26], [0.0, 2.27, 1.93], [0.0, 6.84, 24.49], [2.04, 8.59, 25.15], [2.04, 6.11, 26.2], [6.13, 1.54, 0.22], [6.13, 4.02, 1.26], [4.09, 2.27, 1.93], [4.09, 6.84, 24.49], [6.13, 8.59, 25.15], [6.13, 6.11, 26.2], [10.22, 1.54, 0.22], [10.22, 4.02, 1.26], [8.17, 2.27, 1.93], [8.17, 6.84, 24.49], [10.22, 8.59, 25.15], [10.22, 6.11, 26.2], [0.0, 5.03, 2.99], [0.0, 1.39, 4.76], [0.01, 6.86, 6.64], [0.02, 3.2, 8.52], [0.06, 8.72, 10.36], [-0.1, 5.14, 12.31], [0.11, 0.7, 13.92], [0.07, 4.14, 16.03], [0.01, 7.76, 17.93], [0.01, 2.29, 19.78], [0.0, 5.95, 21.65], [0.0, 0.45, 23.42], [4.08, 5.03, 2.99], [4.08, 1.39, 4.76], [4.07, 6.86, 6.64], [4.07, 3.2, 8.52], [4.03, 8.72, 10.36], [4.18, 5.14, 12.31], [3.98, 0.7, 13.92], [4.02, 4.14, 16.03], [4.08, 7.76, 17.93], [4.08, 2.29, 19.78], [4.09, 5.95, 21.65], [4.09, 0.45, 23.42], [8.17, 5.03, 2.99], [8.17, 1.39, 4.77], [8.17, 6.87, 6.62], [8.17, 3.2, 8.47], [8.17, 8.69, 10.26], [8.17, 5.27, 12.32], [8.17, 0.7, 14.06], [8.17, 4.12, 16.14], [8.17, 7.76, 17.93], [8.17, 2.29, 19.77], [8.17, 5.95, 21.64], [8.17, 0.45, 23.42], [2.04, 6.92, 2.26], [2.04, 0.47, 2.87], [0.0, 7.8, 3.85], [2.04, 3.2, 3.9], [2.04, 5.94, 4.84], [2.04, 8.7, 5.7], [0.0, 4.12, 5.74], [2.04, 2.29, 6.64], [0.01, 0.47, 7.55], [2.04, 5.03, 7.58], [2.04, 7.78, 8.49], [2.04, 1.39, 9.39], [0.06, 5.96, 9.46], [2.04, 4.14, 10.42], [2.04, 6.84, 11.37], [-0.0, 2.35, 11.31], [2.04, 3.12, 13.12], [2.04, 5.57, 14.18], [-0.03, 6.93, 15.08], [2.04, 2.12, 15.47], [2.04, 8.62, 15.97], [-0.0, 1.34, 16.99], [2.04, 5.96, 17.01], [2.04, 3.23, 17.96], [2.04, 0.46, 18.81], [0.01, 5.02, 18.85], [2.04, 6.85, 19.78], [0.0, 8.68, 20.68], [2.04, 4.12, 20.73], [2.04, 1.36, 21.58], [2.04, 7.77, 22.52], [0.0, 3.22, 22.57], [2.04, 5.03, 23.54], [2.04, 2.35, 24.15], [6.13, 6.92, 2.27], [6.13, 0.46, 2.87], [4.08, 7.8, 3.85], [6.13, 3.2, 3.9], [6.12, 5.93, 4.84], [6.12, 8.7, 5.68], [4.08, 4.12, 5.74], [6.12, 2.3, 6.63], [4.07, 0.47, 7.55], [6.11, 5.04, 7.59], [6.11, 7.8, 8.43], [6.13, 1.38, 9.34], [4.02, 5.96, 9.46], [6.13, 4.12, 10.35], [6.12, 6.79, 10.94], [4.09, 2.35, 11.31], [6.13, 0.61, 11.95], [6.18, 3.07, 13.0], [6.12, 7.64, 13.39], [6.14, 5.17, 14.45], [4.11, 6.93, 15.08], [6.1, 2.21, 15.43], [6.12, 8.69, 16.04], [4.09, 1.34, 16.99], [6.11, 5.94, 17.04], [6.11, 3.22, 17.96], [6.13, 0.46, 18.83], [4.08, 5.02, 18.85], [6.12, 6.85, 19.78], [4.08, 8.68, 20.68], [6.13, 4.12, 20.73], [6.13, 1.36, 21.58], [6.13, 7.77, 22.52], [4.08, 3.22, 22.57], [6.13, 5.03, 23.54], [6.13, 2.35, 24.15], [10.22, 6.92, 2.27], [10.22, 0.46, 2.87], [8.17, 7.8, 3.84], [10.22, 3.2, 3.9], [10.22, 5.93, 4.84], [10.22, 8.7, 5.68], [8.17, 4.12, 5.72], [10.23, 2.3, 6.63], [8.17, 0.47, 7.53], [10.23, 5.04, 7.59], [10.23, 7.8, 8.43], [10.22, 1.38, 9.34], [8.17, 5.93, 9.38], [10.21, 4.12, 10.35], [10.22, 6.79, 10.94], [8.17, 2.33, 11.26], [10.22, 0.61, 11.95], [10.15, 3.07, 13.0], [10.23, 7.64, 13.4], [10.2, 5.17, 14.45], [8.17, 6.9, 15.11], [10.24, 2.21, 15.43], [10.23, 8.7, 16.04], [8.17, 1.35, 17.0], [10.24, 5.94, 17.04], [10.24, 3.22, 17.96], [10.22, 0.46, 18.83], [8.17, 5.03, 18.88], [10.22, 6.85, 19.78], [8.17, 8.68, 20.68], [10.22, 4.12, 20.73], [10.22, 1.36, 21.58], [10.21, 7.77, 22.52], [8.17, 3.22, 22.57], [10.21, 5.03, 23.54], [10.22, 2.35, 24.15], [2.04, 0.15, 12.05]], "top_of_the_easiest_route_A": [[0.0, 8.48, 0.87], [0.0, 3.91, 25.54], [4.09, 8.48, 0.87], [4.09, 3.91, 25.54], [8.17, 8.48, 0.87], [8.17, 3.91, 25.54], [2.04, 1.54, 0.22], [2.04, 4.02, 1.26], [0.0, 2.27, 1.93], [0.0, 6.84, 24.49], [2.04, 8.59, 25.15], [2.04, 6.11, 26.2], [6.13, 1.54, 0.22], [6.13, 4.02, 1.26], [4.09, 2.27, 1.93], [4.09, 6.84, 24.49], [6.13, 8.59, 25.15], [6.13, 6.11, 26.2], [10.22, 1.54, 0.22], [10.22, 4.02, 1.26], [8.17, 2.27, 1.93], [8.17, 6.84, 24.49], [10.22, 8.59, 25.15], [10.22, 6.11, 26.2], [0.0, 5.04, 2.98], [0.0, 1.4, 4.77], [0.0, 6.88, 6.62], [0.02, 3.21, 8.5], [-0.02, 8.72, 10.34], [0.03, 5.29, 12.35], [0.02, 0.59, 14.12], [0.03, 4.08, 16.07], [-0.01, 7.74, 17.91], [-0.0, 2.28, 19.78], [-0.0, 5.95, 21.65], [-0.0, 0.45, 23.42], [4.09, 5.03, 2.98], [4.09, 1.4, 4.76], [4.09, 6.88, 6.62], [4.08, 3.21, 8.49], [4.08, 8.71, 10.26], [4.12, 5.31, 12.34], [4.1, 0.6, 14.11], [4.04, 4.08, 16.08], [4.07, 7.74, 17.93], [4.07, 2.28, 19.8], [4.08, 5.94, 21.65], [4.08, 0.45, 23.42], [8.18, 5.04, 2.98], [8.18, 1.4, 4.76], [8.18, 6.89, 6.61], [8.18, 3.22, 8.5], [8.21, 8.72, 10.33], [8.13, 5.29, 12.34], [8.08, 0.51, 14.14], [8.16, 4.11, 16.17], [8.18, 7.75, 17.92], [8.17, 2.28, 19.79], [8.17, 5.95, 21.65], [8.17, 0.45, 23.43], [2.04, 6.93, 2.26], [2.04, 0.47, 2.87], [0.0, 7.81, 3.84], [2.04, 3.21, 3.9], [2.04, 5.94, 4.83], [2.04, 8.71, 5.67], [0.0, 4.13, 5.73], [2.04, 2.31, 6.63], [0.0, 0.48, 7.56], [2.05, 5.05, 7.58], [2.03, 7.82, 8.43], [2.05, 1.39, 9.38], [0.01, 5.94, 9.4], [2.07, 4.14, 10.41], [2.06, 6.8, 10.96], [2.07, 0.63, 12.05], [2.04, 7.51, 13.42], [2.16, 3.19, 13.15], [-0.01, 6.82, 15.09], [2.04, 2.12, 15.48], [2.04, 8.65, 16.06], [-0.04, 1.34, 17.0], [2.03, 5.92, 16.98], [2.04, 3.22, 17.96], [2.03, 0.45, 18.83], [-0.0, 5.01, 18.86], [2.03, 6.83, 19.77], [-0.0, 8.67, 20.68], [2.04, 4.11, 20.74], [2.04, 1.36, 21.58], [2.04, 7.76, 22.52], [-0.0, 3.22, 22.57], [2.04, 5.02, 23.54], [2.04, 2.35, 24.15], [6.13, 6.93, 2.26], [6.13, 0.47, 2.87], [4.09, 7.81, 3.84], [6.13, 3.21, 3.9], [6.13, 5.94, 4.83], [6.13, 8.71, 5.67], [4.09, 4.13, 5.72], [6.13, 2.31, 6.63], [4.09, 0.49, 7.53], [6.13, 5.05, 7.57], [6.14, 7.83, 8.41], [6.14, 1.41, 9.37], [4.09, 5.94, 9.39], [6.12, 4.15, 10.35], [6.13, 6.83, 10.94], [4.09, 2.33, 11.33], [6.11, 0.58, 11.97], [6.16, 3.06, 13.02], [6.12, 7.59, 13.41], [6.1, 5.14, 14.48], [4.05, 6.82, 15.11], [6.12, 2.18, 15.47], [6.1, 8.62, 16.06], [4.09, 1.33, 17.03], [6.11, 5.92, 17.08], [6.11, 3.2, 18.0], [6.12, 0.44, 18.84], [4.07, 5.01, 18.87], [6.12, 6.84, 19.79], [4.08, 8.67, 20.68], [6.12, 4.11, 20.74], [6.13, 1.35, 21.59], [6.12, 7.76, 22.52], [4.08, 3.22, 22.58], [6.12, 5.02, 23.54], [6.13, 2.35, 24.15], [10.22, 6.93, 2.26], [10.22, 0.47, 2.87], [8.18, 7.81, 3.84], [10.22, 3.21, 3.9], [10.22, 5.94, 4.83], [10.22, 8.71, 5.68], [8.18, 4.13, 5.73], [10.22, 2.31, 6.64], [8.18, 0.48, 7.54], [10.22, 5.05, 7.59], [10.22, 7.82, 8.43], [10.23, 1.41, 9.39], [8.17, 5.95, 9.38], [10.22, 4.13, 10.35], [10.22, 6.76, 10.95], [8.15, 2.35, 11.32], [10.22, 0.79, 12.08], [12.4, 2.35, 11.31], [10.21, 7.63, 13.36], [10.19, 5.06, 14.42], [8.16, 6.84, 15.12], [10.17, 2.24, 15.31], [10.22, 8.65, 16.02], [8.17, 1.34, 17.02], [10.22, 5.92, 17.06], [10.22, 3.2, 17.97], [10.21, 0.44, 18.84], [8.17, 5.02, 18.89], [10.22, 6.84, 19.78], [8.17, 8.67, 20.69], [10.22, 4.11, 20.73], [10.21, 1.35, 21.58], [10.21, 7.76, 22.52], [8.17, 3.22, 22.57], [10.21, 5.02, 23.54], [10.22, 2.35, 24.15], [-1.4, 3.1, 13.08]]}, "run_times": ["search for forms and paths on the learned potential PET-MAD (167 atoms): 7,725 s on 16 vCPUs (AMD EPYC).", "r²SCAN relaxations of forms, paths and saddles in the DFT code, 31 runs (107 to 167 atoms): 153 to 886 s each on 8 vCPUs (AMD EPYC, AMD EPYC 9755, Intel Xeon, Intel Xeon Platinum 8488C).", "search for forms and paths on the learned potential PET-MAD, 11 runs (107 to 167 atoms): 4 to 292 s each on 8 vCPUs (AMD EPYC, Intel Xeon).", "r²SCAN single point, with a search for lower electronic states, in the DFT code, 12 runs (167 atoms): 24 to 35 s each on one H100.", "r²SCAN single point, with a search for lower electronic states, in the DFT code, 3 runs (167 to 168 atoms): 310 to 498 s each on 16 vCPUs (AMD EPYC).", "PBEsol stresses of the perfect crystal, for its lattice, in the DFT code (4 atoms): 5 s on 16 vCPUs (AMD EPYC).", "PBEsol single point, with a search for lower electronic states, in the DFT code, 4 runs (167 atoms): 19 to 35 s each on one H100.", "RPBE stresses of the perfect crystal, for its lattice, in the DFT code (4 atoms): 5 s on 16 vCPUs (AMD EPYC).", "RPBE single point, with a search for lower electronic states, in the DFT code, 4 runs (167 atoms): 17 to 24 s each on one H100.", "PBEsol single point, with a search for lower electronic states, in the DFT code (168 atoms): 15 s on one H200.", "RPBE single point, with a search for lower electronic states, in the DFT code (168 atoms): 15 s on one H200.", "r²SCAN single point, with a search for lower electronic states, in the DFT code, 6 runs (107 to 108 atoms): 129 to 346 s each on 8 vCPUs (AMD EPYC, Intel Xeon).", "PBEsol single point, with a search for lower electronic states, in the DFT code, 3 runs (107 to 108 atoms): 71 to 197 s each on 8 vCPUs (AMD EPYC, Intel Xeon).", "RPBE single point, with a search for lower electronic states, in the DFT code, 3 runs (107 to 108 atoms): 58 to 95 s each on 8 vCPUs (AMD EPYC, Intel Xeon)."]}